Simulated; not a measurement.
{"property": "local vibrational modes of a defect", "host": "SiGe, ordered as zinc blende (the real alloy is random)", "formula": "SiGe", "defect": "Sb on a site of Si paired with an interstitial O", "symbol": "Sb_Si–O_i", "charge": "-1", "space_group_of_the_host": "F-43m", "series": ["Local modes of an interstitial O paired with another defect, in SiGe, ordered as zinc blende (the real alloy is random)", "Local modes of Sb_Si–O_i in SiGe, ordered as zinc blende (the real alloy is random), by charge", "Local modes of Sb_Si–O_i(-1) across hosts"], "method": "Every value is calculated by DFT, and not measured, in the plane-wave PAW program VASP 6.6.1, and is in the meta-GGA r²SCAN unless it's under another method's name. The cell has 64 sites, on the lattice of r²SCAN in our DFT code, with a shifted 2×2×2 k-mesh, a cutoff of 500 eV and the PAW files Ge_d, O_GW_new, Sb_GW and Si. Its charge has a uniform background, and its forces no correction for that. Each run began with a rough one in PBEsol, from neutral atoms, whose mismatch in charge can set off a BRMIX warning there. The form and spin that it starts from were the lowest at this charge in HSE06, in a search of many sites, shapes and spins in our DFT code, on an earlier build, in which this charge is stable for some Fermi levels. That leaves out states whose carrier spreads into the host's bands. Such a search misses a lower form in about 4% of cases. r²SCAN relaxed that start, and moved the light atom (O#1) by ±0.02 Å along three axes. The other force constants began as the perfect supercell's in r²SCAN, with guessed springs for new bonds. Those that a local mode needs were then calculated, by further moves along it, until at least 95% of it lay along calculated moves. That analysis is by our own code. To compare methods, r²SCAN, the screened hybrid HSE06 and the GGAs PBEsol and RPBE were each set to relax the defect in a cell of 64 sites with one k-point, and to move it there along the highest of those modes, up to three (only the highest of a degenerate set), allowing for a small change in their shape. All keep that one lattice. Each method's own would change its values. There is no dispersion term, spin–orbit coupling, temperature or zero-point expansion of the lattice.", "lab_check": "For modes of heavier atoms, r²SCAN passed a check against 45 measured lines in semiconductors, with none in an oxide. It found no mode for one. Its harmonic values of the rest were 2.0% off on average and 9% at worst, and its changes between defects in one host were 8% off, with the right sign in 269 of the 270 that were over 3%. HSE06 was about 2% off, and PBEsol and RPBE 3 to 4% too low. Over both H and heavier atoms, 45 isotope shifts were 4.6% off. Most of the measured lines were read in abstracts, reviews and tables, and no mode in a gap of the host's bands was among them.", "known_error": "No larger cell was tried in this host. In silicon, a cell of this size with this k-mesh mostly gave wavenumbers up to 3% lower than one of 216 sites, and another structure for H beside Pt or Ag. Harder PAW files at 950 eV changed 115 defects' modes by 0.5% on average and 7% at most. Moving every atom changed three defects' by at most 0.2%. A mode near a band's edge can count as local in one cell and not in another, and one can be missed if it's weakly localised, above all in a gap, or if it lies mostly on a displaced neighbour. Under 1,000 cm⁻¹ HSE06's values, which come from its forces, are now and then rough. ", "definitions": "A local mode here lies outside the perfect crystal's phonon bands (over 1% above their top, or in a gap and 2.5% clear of them), and has at least 30% of its kinetic energy on the light atoms and their neighbours. The defect's other atoms may have modes of their own, which are given apart, and only where they were calculated and lie over 2% above the bands. The point group is that of the atoms within about 3 Å of the defect, to 0.05 Å. Modes that it makes degenerate are given as one, at their mean, since the cell's shape and its k-points can split them, and can lower the point group too. Wavenumbers are harmonic unless they're called anharmonic, and are for each element's commonest isotope. Whether a mode shows in infrared absorption or Raman scattering isn't calculated. A light atom's force constants and own wavenumbers are with every other atom held, along its three principal axes, and aren't lines of a spectrum. Its quartiles are those of the wavenumbers among which its kinetic energy along that axis is shared once all atoms move. Inside the host's bands these are rough, since they rest mostly on the perfect crystal's force constants, and are no sharp lines. A small v is a vacancy.", "notes": ["The perfect host's force constants were calculated with the PAW file Ge_d_GW in place of Ge_d.", "In the search this charge was stable over less than 0.15 eV of Fermi levels in HSE06 and not stable in r²SCAN, so it may not occur in equilibrium."], "structure_in_r²SCAN": {"shape": "One O lies between the sites, with 2 Si at 1.75 Å. One Sb lies on a 4-fold site of Si, with 4 Ge at 2.59 to 2.63 Å and 1 O at 2.64 Å. Those two atoms are 2.64 Å apart.", "point_group": "Cs", "atoms_Å": {"O#1": "0.000 0.000 0.000", "Si#2": "1.026 -0.864 1.123", "Si#3": "-1.124 -0.865 -1.026", "Sb#4": "1.393 1.751 -1.392", "Ge#5": "-0.048 -2.713 0.048", "Si#6": "1.379 -3.916 -1.378"}, "largest_force_left_eV/Å": 0.005}, "electrons_in_r²SCAN": {"net_spin_μB": 0, "least_gap_within_one_spin_at_the_k_point_eV": 0.94, "energies_of_other_net_spins_above_it_unrelaxed_with_64_sites_and_one_k_point_eV": {"2 μB": 1.11}}, "top_of_the_host's_phonon_bands_in_r²SCAN": "416 cm⁻¹, from the force constants of a perfect cell of 216 sites.", "local_modes": [{"r²SCAN_wavenumber_cm⁻¹": 638, "degeneracy": 1, "lies": "53% above the host's phonon bands", "motion": "O#1 moves to and fro between Si#2 and Si#3, lengthening one distance as it shortens the other: an asymmetric stretch.", "shares_of_its_kinetic_energy": {"O#1": 0.82, "Si#2": 0.09, "Si#3": 0.08}, "moves_for_a_longest_of_1": {"O#1": "-0.71 0.01 -0.71", "Si#2": "0.15 -0.09 0.17", "Si#3": "0.17 0.08 0.15"}, "changes_of_bonds_with_those_moves": {"O#1–Si#2": 1.11, "O#1–Si#3": -1.1}, "direction_of_O#1's_move": "0° from a ⟨110⟩ direction", "isotopes_in_r²SCAN": [{"change": "¹⁸O in place of ¹⁶O at O#1", "wavenumber_cm⁻¹": 608, "shift_cm⁻¹": -29.8}], "by_method_with_64_sites_and_one_k_point_cm⁻¹": {"r²SCAN": 643, "HSE06": 654, "PBEsol": 617, "RPBE": 600}, "methods'_range_as_%_of_their_mean": 8.6}, {"r²SCAN_wavenumber_cm⁻¹": 542, "degeneracy": 1, "lies": "30% above the host's phonon bands", "shares_of_its_kinetic_energy": {"O#1": 0.57, "Si#3": 0.2, "Si#2": 0.2}, "moves_for_a_longest_of_1": {"O#1": "0.07 1.00 -0.06", "Si#2": "0.22 -0.29 0.26", "Si#3": "-0.26 -0.29 -0.23", "Ge#5": "0.00 -0.06 0.00"}, "changes_of_bonds_with_those_moves": {"O#1–Si#2": 0.93, "O#1–Si#3": 0.95}, "direction_of_O#1's_move": "5° from a ⟨100⟩ direction", "isotopes_in_r²SCAN": [{"change": "¹⁸O in place of ¹⁶O at O#1", "wavenumber_cm⁻¹": 525, "shift_cm⁻¹": -17.0}], "by_method_with_64_sites_and_one_k_point_cm⁻¹": {"r²SCAN": 545, "HSE06": 556, "PBEsol": 529, "RPBE": 521}, "methods'_range_as_%_of_their_mean": 6.5}, {"r²SCAN_wavenumber_cm⁻¹": 451, "degeneracy": 1, "lies": "8% above the host's phonon bands", "motion": "It's mostly a motion of other atoms, with under a tenth of its kinetic energy on O#1.", "shares_of_its_kinetic_energy": {"Si#3": 0.39, "Si#2": 0.38, "Ge#5": 0.09}, "moves_for_a_longest_of_1": {"O#1": "-0.02 -0.19 0.02", "Si#2": "0.54 0.70 0.45", "Si#3": "-0.47 0.71 -0.53", "Ge#5": "-0.01 -0.30 0.01", "Si#6": "0.00 0.10 0.01"}, "changes_of_bonds_with_those_moves": {"O#1–Si#2": 0.16, "O#1–Si#3": 0.16}, "by_method_with_64_sites_and_one_k_point_cm⁻¹": {"r²SCAN": 449, "HSE06": 457, "PBEsol": 436, "RPBE": 441}, "methods'_range_as_%_of_their_mean": 4.8}, {"r²SCAN_wavenumber_cm⁻¹": 433, "degeneracy": 1, "lies": "4% above the host's phonon bands", "motion": "It's mostly a motion of other atoms, with under a tenth of its kinetic energy on O#1.", "shares_of_its_kinetic_energy": {"Si#2": 0.25, "Si#3": 0.24, "Si#6": 0.09, "Ge#5": 0.06, "O#1": 0.03}, "moves_for_a_longest_of_1": {"O#1": "-0.30 0.03 0.31", "Si#2": "0.70 -0.09 -0.70", "Si#3": "0.71 -0.13 -0.67", "Ge#5": "-0.21 0.04 0.21", "Si#6": "0.42 -0.14 -0.40"}, "isotopes_in_r²SCAN": [{"change": "¹⁸O in place of ¹⁶O at O#1", "wavenumber_cm⁻¹": 432, "shift_cm⁻¹": -0.6}]}, {"r²SCAN_wavenumber_cm⁻¹": 428, "degeneracy": 1, "lies": "3% above the host's phonon bands", "motion": "It's mostly a motion of other atoms, with under a tenth of its kinetic energy on O#1.", "shares_of_its_kinetic_energy": {"Si#3": 0.28, "Si#2": 0.27, "Si#6": 0.05}, "moves_for_a_longest_of_1": {"Si#2": "-0.75 -0.06 0.63", "Si#3": "0.63 0.09 -0.78", "Si#6": "-0.29 0.00 -0.29"}}, {"r²SCAN_wavenumber_cm⁻¹": 423, "degeneracy": 1, "lies": "2% above the host's phonon bands", "motion": "It's mostly a motion of other atoms, with under a tenth of its kinetic energy on O#1.", "shares_of_its_kinetic_energy": {"Si#2": 0.26, "Si#3": 0.26, "Ge#5": 0.05}, "moves_for_a_longest_of_1": {"O#1": "-0.07 0.00 -0.07", "Si#2": "-0.27 -0.87 -0.42", "Si#3": "-0.44 0.86 -0.23", "Ge#5": "0.17 0.01 0.19", "Si#6": "-0.03 -0.02 -0.12"}}, {"r²SCAN_wavenumber_cm⁻¹": 287, "degeneracy": 1, "lies": "in the gap between the host's phonon bands, from 244 to 345 cm⁻¹", "shares_of_its_kinetic_energy": {"O#1": 0.28, "Si#3": 0.22, "Si#2": 0.22, "Ge#5": 0.11}, "moves_for_a_longest_of_1": {"O#1": "-0.19 -0.96 0.19", "Si#2": "0.32 -0.42 0.41", "Si#3": "-0.41 -0.42 -0.32", "Sb#4": "0.04 0.06 -0.04", "Ge#5": "0.00 0.29 0.01", "Si#6": "-0.11 0.06 0.11"}, "changes_of_bonds_with_those_moves": {"O#1–Si#2": 0.17, "O#1–Si#3": 0.17}, "direction_of_O#1's_move": "15° from a ⟨100⟩ direction", "isotopes_in_r²SCAN": [{"change": "¹⁸O in place of ¹⁶O at O#1", "wavenumber_cm⁻¹": 282, "shift_cm⁻¹": -4.9}]}, {"r²SCAN_wavenumber_cm⁻¹": 267, "degeneracy": 1, "lies": "in the gap between the host's phonon bands, from 244 to 345 cm⁻¹", "shares_of_its_kinetic_energy": {"O#1": 0.56, "Ge#5": 0.03}, "moves_for_a_longest_of_1": {"O#1": "0.70 -0.16 -0.70", "Si#2": "0.04 -0.03 0.01", "Ge#5": "0.07 0.05 -0.07"}, "direction_of_O#1's_move": "9° from a ⟨110⟩ direction", "isotopes_in_r²SCAN": [{"change": "¹⁸O in place of ¹⁶O at O#1", "wavenumber_cm⁻¹": 259, "shift_cm⁻¹": -7.9}]}], "light_atoms_in_r²SCAN": [{"atom": "O#1", "neighbours_Å": {"Si#2": 1.749, "Si#3": 1.75}, "angle_between_them_°": 121, "principal_axes": [{"axis": "-0.71 0.00 -0.71", "force_constant_eV/Å²": 20.0, "own_wavenumber_cm⁻¹": 584, "quartiles_cm⁻¹": [640, 640, 640]}, {"axis": "-0.08 -0.99 0.07", "force_constant_eV/Å²": 11.7, "own_wavenumber_cm⁻¹": 446, "quartiles_cm⁻¹": [290, 540, 540]}, {"axis": "-0.70 0.11 0.70", "force_constant_eV/Å²": 3.66, "own_wavenumber_cm⁻¹": 249, "quartiles_cm⁻¹": [230, 270, 270]}]}], "bonds_by_method_with_64_sites_and_one_k_point_Å": {"mean from O#1 to Si#2 and Si#3": {"r²SCAN": 1.748, "HSE06": 1.743, "PBEsol": 1.763, "RPBE": 1.772}}, "host_crystal": {"primitive_cell_Å": ["2.7734 -2.7734 0.0000", "-2.7734 0.0000 -2.7734", "2.7734 2.7734 0.0000"], "supercell_matrices": {"64 sites": [[2, 4, 2], [2, 0, 2], [2, 0, -2]]}}, "run_times": ["r²SCAN relaxation, force constants and local modes, in VASP, in the small cell, on a 2×2×2 k-mesh (65 atoms): 8,996 s on 32 vCPUs (AMD EPYC).", "r²SCAN relaxation and displacements, in VASP, in the small cell (65 atoms): 2,361 s on 16 vCPUs (AMD EPYC).", "HSE06 relaxation and displacements, in VASP, in the small cell (65 atoms): 3,222 s on 32 vCPUs (AMD EPYC).", "PBEsol relaxation and displacements, in VASP, in the small cell (65 atoms): 457 s on 16 vCPUs (Intel Xeon).", "RPBE relaxation and displacements, in VASP, in the small cell (65 atoms): 557 s on 16 vCPUs (AMD EPYC).", "r²SCAN single point at another spin, in VASP, in the small cell (65 atoms): 169 s on 16 vCPUs (Intel Xeon)."]}